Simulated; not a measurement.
{"property": "nucleation of a metal on a surface: a small cluster, flat against heaped", "metal": "Sb", "atoms": 6, "substrate": "TiN(111), with a full layer of F in the places of the next N", "series": ["Sb clusters on TiN(111), with a full layer of F in the places of the next N, by the number of atoms", "Clusters of 6 atoms on TiN(111), with a full layer of F in the places of the next N, by the metal", "Clusters of 6 Sb atoms, by the substrate"], "slab": "The slab was cut from the bulk crystal, with 7 atomic layers, of which 4 are Ti. The lowest 3 are held at the bulk's places. A held layer of O covers its back. Its cell has 108 atoms. The full, ordered layer is an idealised ending.", "method": "Plane-wave PAW DFT, with a dipole correction, a 3×3 k-mesh and 0.15 eV of Gaussian smearing, from which the energies are extrapolated to none. r²SCAN+rVV10 (cutoff 570 eV) chose the structures. RPBE (510 eV) and PBEsol (510 eV) relaxed those again wherever they give a value, with no wider search. All are on r²SCAN+rVV10's lattice. In the DFT code each final energy had a search for lower electronic states with collinear spins, which doesn't try every magnetic order. There is no spin–orbit, zero-point or thermal term, and no vibrations were calculated. The free atom is in each method's lowest state, which needn't be the real atom's.", "search": "The learned potentials PET-MAD-S v1.6.0 and PET-OMat-S v1.0.0 (with D3) and a third one relaxed 506 random, grown and altered starts, and any that split or came within 4.3 Å of its periodic image was dropped. r²SCAN+rVV10 at 450 eV on a 2×2 k-mesh shifted off Γ began to relax 16 of their low structures, and went on with 6, of which 4 had the full settings. A potential also chose some of the relaxations' steps, but every structure here ends on DFT's own forces (at most 0.06 eV/Å, or 0.08 in the other relaxed methods).", "definitions": "A cluster is heaped if an atom sits on top of others, or stands over 1.2 Å above one and clearly further from the slab, so an upright one counts. Any other is called flat, and can be tilted, puckered or even three-dimensional. Either may be a saddle. One under which a bond of the slab has parted counts apart, as reacted. Reactions, alloying and defects weren't searched for. But for their difference, the energies are of the lower of flat and heaped, and a positive binding is a gain.", "known_errors": "This method missed our own marks against measurements. In r²SCAN+rVV10, dimers' binding on metals had a median error of 47% (0.09 eV; always guessing the measured median gives 34%), too strong in 6 of 14, with the right sign in 10 of 11 changes over 0.1 eV. Lone atoms' binding, nearly all on metals, had a median error of 26% (0.53 eV; always guessing the measured median gives 15%), too strong in 21 of 26, with the right sign in 48 of 62 changes over 0.1 eV. Whether the flat cluster of six is the lower gave the observed wetting in 50 of 59 pairs, and wrongly said 'wets' in 9 and 'does not wet' in 0, while guessing that metals alone are wetted gets 50. No nitride, silica or passivated face was among these. A search of twice the effort from another seed, on 25 random pairs of this sort, ended over 0.1 eV lower for 8 of 129 structures and as much higher for 1 (by at most 1.2 eV, or 11% of that one's binding against free atoms). It found 6 forms that the first hadn't, and missed 3. With a denser mesh (and a metal one layer thicker) or a wider sheet, the binding per atom of 12 clusters of four against free atoms moved by at most 0.09 eV (2%). Heaped less flat moved by at most 0.11 eV (10% of its mean size), but for one case whose new search missed the lowest heap, by 2.0 eV.", "doubts": ["Some of these results are doubtful; see the notes after them."], "energies_eV": {"heaped less flat, for the whole cluster (positive if flat is lower)": {"r²SCAN+rVV10": -1.58, "RPBE": -1.46, "PBEsol": -1.79}, "binding per atom, against lone adatoms": {"r²SCAN+rVV10": 2.18, "RPBE": 2.05, "PBEsol": 2.57}, "binding of the last atom, against a lone adatom": {"r²SCAN+rVV10": 2.66, "RPBE": 2.46, "PBEsol": 3.15}, "binding per atom, against free atoms": {"r²SCAN+rVV10": 2.33, "RPBE": 2.06, "PBEsol": 2.59}, "binding against two clusters, of 4 and 2 atoms": {"r²SCAN+rVV10": 1.33, "RPBE": 0.94, "PBEsol": 1.45}, "binding against two clusters, of 3 and 3 atoms": {"r²SCAN+rVV10": 2.73, "RPBE": 2.44, "PBEsol": 3.2}}, "agreement_on_the_sign": {"heaped less flat, for the whole cluster (positive if flat is lower)": "all 3 methods agree", "binding per atom, against lone adatoms": "all 3 methods agree"}, "structures_in_r²SCAN+rVV10": {"surface_cell_ang": [[10.35, 0.0], [-5.17, 8.96]], "flat": {"shape": "planar", "raised_atoms": 0, "distances_between_neighbours_ang": [2.71, 2.71, 2.71, 2.71, 2.71, 2.71], "each_atom's_nearest_in_the_slab_ang": ["F 3.48", "F 3.53", "F 3.72", "F 3.65", "F 3.52", "F 3.57"], "heights_over_the_clean_slab's_highest_atom_but_H_ang": [3.27, 3.32, 3.37, 3.36, 3.31, 3.27], "largest_move_of_a_slab_atom_but_H_ang": 0.01, "bader_charge_e": 0.12, "atoms'_Hirshfeld_moments_muB": [0.0, 0.0, 0.0, 0.0, 0.0, 0.0], "moment_of_the_cell_muB": 0.0, "work_function_eV": 4.5, "binding_within_the_cluster_lifted_off_and_frozen_eV": 11.45, "binding_of_that_frozen_cluster_to_the_slab_eV": 0.94, "distance_to_its_periodic_image_ang": 5.7, "atoms_from_its_middle_ang": ["Sb 2.18 1.61 -0.05", "Sb -0.31 2.69 0.00", "Sb -2.49 1.08 0.05", "Sb 2.49 -1.08 0.05", "Sb 0.30 -2.69 -0.01", "Sb -2.18 -1.61 -0.05"], "nearest_slab_atoms_ang": ["F 1.12 1.12 -3.33", "F 1.12 -1.87 -3.33", "F -1.47 2.61 -3.32", "F -1.47 -0.37 -3.32", "F 3.71 -0.37 -3.32", "F -4.06 1.12 -3.32", "F 3.70 2.61 -3.32", "F -4.06 -1.87 -3.32", "F -1.47 -3.37 -3.32", "F 1.12 4.11 -3.31"]}, "heaped": {"shape": "three-dimensional", "raised_atoms": 2, "distances_between_neighbours_ang": [2.86, 2.86, 2.86, 2.86, 2.86, 2.86, 2.9, 2.9, 2.9], "each_atom's_nearest_in_the_slab_ang": ["F 3.50", "F 3.49", "F 3.53", "F 3.46", "F 5.79", "F 5.80"], "heights_over_the_clean_slab's_highest_atom_but_H_ang": [3.19, 3.18, 3.19, 3.18, 5.66, 5.66], "largest_move_of_a_slab_atom_but_H_ang": 0.03, "bader_charge_e": 0.1, "atoms'_Hirshfeld_moments_muB": [0.0, 0.0, 0.0, 0.0, 0.0, 0.0], "moment_of_the_cell_muB": 0.0, "work_function_eV": 4.32, "binding_within_the_cluster_lifted_off_and_frozen_eV": 13.29, "binding_of_that_frozen_cluster_to_the_slab_eV": 0.68, "distance_to_its_periodic_image_ang": 6.5, "atoms_from_its_middle_ang": ["Sb -1.97 -0.50 -0.82", "Sb -0.47 1.98 -0.83", "Sb 0.47 -1.98 -0.82", "Sb 1.97 0.50 -0.83", "Sb 0.75 1.24 1.65", "Sb -0.75 -1.23 1.65"], "nearest_slab_atoms_ang": ["F 1.33 -0.72 -4.00", "F -1.27 0.79 -4.01", "F -1.27 -2.21 -4.04", "F 1.33 2.29 -4.02", "F -3.85 -0.70 -4.01", "F 1.33 -3.69 -4.01", "F 3.91 0.79 -4.03", "F -1.27 3.78 -4.03"]}}, "lone_adatom": {"binding_against_the_free_atom_eV": {"r²SCAN+rVV10": 0.15, "RPBE": 0.01, "PBEsol": 0.02}, "in_r²SCAN+rVV10": {"each_atom's_nearest_in_the_slab_ang": ["F 3.62"], "heights_over_the_clean_slab's_highest_atom_but_H_ang": [3.2], "largest_move_of_a_slab_atom_but_H_ang": 0.02, "bader_charge_e": 0.04, "atoms'_Hirshfeld_moments_muB": [2.9], "moment_of_the_cell_muB": 3.0, "work_function_eV": 4.3}}, "free_atom's_unpaired_electrons": {"r²SCAN+rVV10": 3.0, "RPBE": 3.0, "PBEsol": 3.0}, "clean_slab_in_r²SCAN+rVV10": {"work_function_eV": 4.28}, "other_runs": "Those of the lone adatom, the clean slab and the other references are in this pair's record of two atoms, and each smaller cluster's in its own.", "notes_on_the_results": {"doubts": ["With 1 Sb a reacted structure lies lower in r²SCAN+rVV10, so the intact ones that the energies use are only metastable."]}, "run_times": ["relaxations with a learned potential, and not DFT, 4 runs (114 atoms): 2 to 32 s each on one shared H100.", "search for a cluster's structures on the learned potential PET-MAD-S v1.6.0 (114 atoms): 687 s on 8 vCPUs (Intel Xeon).", "search for a cluster's structures on the learned potential PET-OMat-S v1.0.0 (114 atoms): 763 s on 8 vCPUs (AMD EPYC).", "r²SCAN+rVV10 points of a first look at a cluster, in the DFT code, 6 runs (114 atoms): 10 to 13 s each on one H100.", "r²SCAN+rVV10 points of a first look at a cluster (first steps chosen on PET-OMat-S v1.0.0, corrected to them), in the DFT code, 5 runs (114 atoms): 17 to 20 s each on one H100.", "r²SCAN+rVV10 points of a first look at a cluster (first steps chosen on PET-MAD-S v1.6.0, corrected to them), in the DFT code, 5 runs (114 atoms): 20 to 28 s each on one H100.", "r²SCAN+rVV10 points that relax a cluster (first steps chosen on PET-MAD-S v1.6.0, corrected to them), in the DFT code (114 atoms): 63 s on one H100.", "r²SCAN+rVV10 points that relax a cluster, with the search for lower states (first steps chosen on PET-OMat-S v1.0.0, corrected to them), in the DFT code, 2 runs (114 atoms): 57 to 62 s each on one H100.", "r²SCAN+rVV10 points that relax a cluster, with the search for lower states, in the DFT code, 2 runs (114 atoms): 50 s each on one H100.", "RPBE points that relax a cluster, with the search for lower states (first steps chosen on PET-OMat-S v1.0.0, corrected to them), in the DFT code (114 atoms): 88 s on one H100.", "PBEsol points that relax a cluster, with the search for lower states (first steps chosen on PET-OMat-S v1.0.0, corrected to them), in the DFT code (114 atoms): 39 s on one H100.", "r²SCAN+rVV10 single points of a cluster lifted off its slab, with the search for lower states, in the DFT code, 2 runs (6 atoms): 11 s each on one H100.", "RPBE points that relax a cluster, with the search for lower states, in the DFT code (114 atoms): 38 s on one H100.", "PBEsol points that relax a cluster, with the search for lower states, in the DFT code (114 atoms): 28 s on one H100."]}